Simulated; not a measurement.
{"formula": "Ba2TiSe5", "space_group": "P2_1/c", "property": "Bader charges", "method": {"name": "r²SCAN+rVV10, with Bader's analysis of the density", "program": "our DFT code", "known_error": "In our tests on over 100 crystals, our DFT code's and VASP's mean charges of an element differed by 0.01 e in the median, and by about 0.3 e at most, in perchlorates, where our DFT code's match a calculation with all the electrons."}, "notes": ["Sites are numbered by element in the order of the structure's list, and are given only where an element's atoms differ by 0.05 e or more.", "A Bader charge is not an oxidation state: in a salt it's usually smaller, and in an alloy it also counts how the atoms share the space.", "Our own script averages the atoms' charges, and gives any maximum of the density on a bond between two like atoms of a non-metal or metalloid to those atoms.", "The remaining notes are on the crystal's structure and ground state.", "The gap in r²SCAN+rVV10 is typically 20 to 30% too narrow, by our tests."], "values": {"mean_charges_e": {"Ba": 1.46, "Ti": 1.68, "Se": -0.92}, "charges_of_unlike_sites_e": {"Se1": -0.67, "Se2": -0.63, "Se3": -1.11, "Se4": -1.09, "Se5": -1.09}, "mean_basin_volumes_Å3": {"Ba": 26.5, "Ti": 10.6, "Se": 33.2}}, "structure": {"cell": {"a": 8.889, "b": 8.906, "c": 12.683, "beta": 113.83}, "sites": [["Ba", "4e", 0.0413, 0.1615, 0.3469], ["Ba", "4e", 0.4368, 0.1301, 0.1706], ["Ti", "4e", 0.2843, 0.7059, 0.9767], ["Se", "4e", 0.0223, 0.2211, 0.0894], ["Se", "4e", 0.173, 0.5283, 0.4138], ["Se", "4e", 0.26, 0.5016, 0.0966], ["Se", "4e", 0.277, 0.6095, 0.8013], ["Se", "4e", 0.4417, 0.2009, 0.9082]], "relaxed_in": "r²SCAN+rVV10", "starting_structure": "a guess, made by putting other elements into another crystal's structure, and relaxing or resizing it with learned potentials"}, "ground_state": {"method": "r²SCAN+rVV10", "program": "our DFT code", "energy_above_hull_meV_per_atom": 0, "magnetic_order": "none"}, "run_times": {"this_property": ["Our DFT code, r²SCAN+rVV10 single point with Bader charges (32 atoms, 48 k-points): 58 s on 16 vCPUs (AMD EPYC)."]}}